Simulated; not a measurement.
{"series": "Core-level shifts of the host's atoms around a guest on a site of Al next to an interstitial H in α-Al₂O₃", "what_changes": "the guest and the charge, and with them at times the shape or the kind of site", "about": "These values are gathered from the members' own records, and the series may have further members that aren't given here. A pair of members is compared in the methods that have both. The methods disagree on it if two put it in opposite orders, each by more than any stated margin, and it's otherwise too close to tell if one is within that margin. Signs are counted likewise. A percentage is null where the mean size is within the margin. Agreement between methods doesn't show that they're right.", "quantities": [{"quantity": "the O 1s shift of any O that is bonded to H, or else of the defect's own O, or else of the one whose bonds it changes most, or if our count of bonds finds none, of the one within 5.5 Å that has the largest initial-state shift, against its own site in the perfect crystal (or, if it's on none, the mean of the sites), in eV", "methods_and_checks": ["Each is a ΔSCF shift in VASP, with a whole core hole, on r²SCAN's structure in a cell of 190 sites, and is positive for a higher binding energy. A small v is a vacancy. This method missed its lab check: r²SCAN's shifts of hosts' atoms were a mean 56% off those measured for the same bonds at surfaces, at interfaces and in films, mostly too large at charged defects and too small at neutral ones, and its shifts of guests were 89% off. That of Si–H in silicon had the wrong sign, and no metal's line was checked."], "members": [{"member": "C_Al–H_i(+2)", "note": "The O is on or near a site of its own, 1.0 Å from the nearest part of the defect, and has 1 H at 1.01 Å and 3 Al at 1.88 to 1.91 Å.", "r²SCAN": 2.5, "HSE06": 2.51, "PBEsol": 2.36}, {"member": "C_Al–H_i(0)", "note": "The O is on or near a site of its own, 1.4 Å from the nearest part of the defect, and has 1 C at 1.45 Å and 3 Al at 1.92 to 2.23 Å. Another O's initial-state shift in r²SCAN is the other way, -1.14 eV against this one's +1.53.", "r²SCAN": 1.33, "HSE06": 1.35, "PBEsol": 1.3}, {"member": "Ca_Al–H_i(0)", "note": "The O is on or near a site of its own, 1.0 Å from the nearest part of the defect, and has 1 H at 0.98 Å, 3 Al at 1.91 to 2.14 Å and 1 Ca at 2.37 Å.", "r²SCAN": 1.95, "HSE06": 1.96, "PBEsol": 1.79}, {"member": "Ga_Al–H_i(+1)", "note": "The O is on or near a site of its own, 1.0 Å from the nearest part of the defect, and has 1 H at 1.00 Å, 3 Al at 1.91 to 2.17 Å and 1 Ga at 2.28 Å.", "r²SCAN": 2.38, "HSE06": 2.39, "PBEsol": 2.21}, {"member": "Ga_Al–H_i(-1)", "note": "The O is on or near a site of its own, 2.0 Å from the nearest part of the defect, and has 3 Al at 1.83 to 1.94 Å and 1 Ga at 1.95 Å.", "r²SCAN": -0.8, "HSE06": -0.77, "PBEsol": -0.78}, {"member": "Ge_Al–H_i(-2)", "note": "The O is on or near a site of its own, 2.0 Å from the nearest part of the defect, and has 3 Al at 1.80 to 1.91 Å and 1 Ge at 2.04 Å.", "r²SCAN": -1.62, "HSE06": -1.6, "PBEsol": -1.55}, {"member": "Ge_Al–H_i(0)", "note": "The O is on or near a site of its own, 2.0 Å from the nearest part of the defect, and has 3 Al at 1.89 to 1.98 Å and 1 Ge at 2.04 Å. Another O shifts the other way, by -0.55 eV in r²SCAN.", "r²SCAN": 0.1, "HSE06": 0.13, "PBEsol": 0.07}, {"member": "Hf_Al–H_i(-2)", "note": "The O is on or near a site of its own, 2.1 Å from the nearest part of the defect, and has 2 Al at 1.75 to 1.79 Å and 1 Hf at 2.10 Å.", "r²SCAN": -2.01, "HSE06": -1.99, "PBEsol": -1.92}, {"member": "Hf_Al–H_i(0)", "note": "The O is on or near a site of its own, 2.0 Å from the nearest part of the defect, and has 3 Al at 1.85 to 1.94 Å and 1 Hf at 2.01 Å.", "r²SCAN": 0.02, "HSE06": 0.05, "PBEsol": 0.03}, {"member": "La_Al–H_i(+1)", "note": "The O is on or near a site of its own, 1.0 Å from the nearest part of the defect, and has 1 H at 0.99 Å, 3 Al at 1.93 to 2.15 Å and 1 La at 2.59 Å.", "r²SCAN": 2.21, "HSE06": 2.23, "PBEsol": 2.05}, {"member": "La_Al–H_i(-1)", "note": "The O is on or near a site of its own, 2.0 Å from the nearest part of the defect, and has 3 Al at 1.74 to 1.91 Å, 1 La at 2.16 Å and 1 O at 2.27 Å.", "r²SCAN": -1.3, "HSE06": -1.25, "PBEsol": -1.23}, {"member": "Mg_Al–H_i(0)", "note": "The O is on or near a site of its own, 1.0 Å from the nearest part of the defect, and has 1 H at 1.00 Å, 3 Al at 1.90 to 2.16 Å and 1 Mg at 2.22 Å.", "r²SCAN": 2.01, "HSE06": 2.01, "PBEsol": 1.86}, {"member": "Si_Al–H_i(0)", "note": "The O is on or near a site of its own, 1.8 Å from the nearest part of the defect, and has 1 Si at 1.75 Å and 3 Al at 1.91 to 2.05 Å. Another O shifts the other way, by -1.78 eV in r²SCAN.", "r²SCAN": 0.89, "HSE06": 0.89, "PBEsol": 0.84}, {"member": "Y_Al–H_i(+1)", "note": "The O is on or near a site of its own, 1.0 Å from the nearest part of the defect, and has 1 H at 0.99 Å, 3 Al at 1.93 to 2.19 Å and 1 Y at 2.40 Å.", "r²SCAN": 2.36, "HSE06": 2.38, "PBEsol": 2.2}, {"member": "Y_Al–H_i(-1)", "note": "The O is on or near a site of its own, 2.1 Å from the nearest part of the defect, and has 3 Al at 1.82 to 1.93 Å and 1 Y at 2.10 Å.", "r²SCAN": -0.87, "HSE06": -0.84, "PBEsol": -0.83}, {"member": "Zn_Al–H_i(0)", "note": "The O is on or near a site of its own, 1.0 Å from the nearest part of the defect, and has 1 H at 0.99 Å, 3 Al at 1.88 to 2.11 Å and 1 Zn at 2.40 Å.", "r²SCAN": 1.87, "HSE06": 1.89, "PBEsol": 1.7}, {"member": "Zr_Al–H_i(0)", "note": "The O is on or near a site of its own, 2.0 Å from the nearest part of the defect, and has 3 Al at 1.85 to 1.95 Å and 1 Zr at 2.02 Å.", "r²SCAN": -0.06, "HSE06": -0.02, "PBEsol": -0.04}], "agreement": {"margin": 0.1, "all methods": {"on_each_member's_sign": {"agree": 14, "disagree": 0, "too_close_to_tell": 3}, "on_each_pair's_order": {"agree": 130, "disagree": 0, "too_close_to_tell": 6}}, "HSE06 against r²SCAN": {"on_each_member's_sign": {"agree": 14, "disagree": 0, "too_close_to_tell": 3}, "on_each_pair's_order": {"agree": 130, "disagree": 0, "too_close_to_tell": 6}, "mean_difference": 0.0212, "mean_absolute_difference_as_percent_of_the_mean_size": 1.5, "mean_absolute_difference_in_changes_between_members_as_percent_of_their_mean_size": 0.8}, "PBEsol against r²SCAN": {"on_each_member's_sign": {"agree": 14, "disagree": 0, "too_close_to_tell": 3}, "on_each_pair's_order": {"agree": 130, "disagree": 0, "too_close_to_tell": 6}, "mean_difference": -0.0529, "mean_absolute_difference_as_percent_of_the_mean_size": 6.3, "mean_absolute_difference_in_changes_between_members_as_percent_of_their_mean_size": 6.2}}}, {"quantity": "the Al 2p shift of the defect's own Al, or else of the one whose bonds it changes most, or if our count of bonds finds none, of the one within 5.5 Å that has the largest initial-state shift, against its own site in the perfect crystal (or, if it's on none, the mean of the sites), in eV", "methods_and_checks": ["Each is a ΔSCF shift in VASP, with a whole core hole, on r²SCAN's structure in a cell of 190 sites, and is positive for a higher binding energy. A small v is a vacancy. This method missed its lab check: r²SCAN's shifts of hosts' atoms were a mean 56% off those measured for the same bonds at surfaces, at interfaces and in films, mostly too large at charged defects and too small at neutral ones, and its shifts of guests were 89% off. That of Si–H in silicon had the wrong sign, and no metal's line was checked. In our tests on a few gas molecules, the frozen core of this PAW file for Al put two Al 2p shifts a mean 0.15 eV (12%) off all-electron ΔSCF's in PySCF."], "members": [{"member": "C_Al–H_i(0)", "note": "The Al is on or near a site of its own, 2.7 Å from the nearest part of the defect, and has 6 O at 1.77 to 2.23 Å.", "r²SCAN": 0.0, "HSE06": 0.02, "PBEsol": 0.0}, {"member": "Ga_Al–H_i(+1)", "note": "The Al is on or near a site of its own, 2.1 Å from the nearest part of the defect, and has 6 O at 1.78 to 2.17 Å. It was chosen for its initial-state shift.", "r²SCAN": 0.67, "HSE06": 0.68, "PBEsol": 0.65}, {"member": "Ga_Al–H_i(-1)", "note": "The Al is on or near a site of its own, 1.8 Å from the nearest part of the defect, and has 1 H at 1.75 Å and 6 O at 1.87 to 2.09 Å.", "r²SCAN": -0.34, "HSE06": -0.3, "PBEsol": -0.36}, {"member": "Ge_Al–H_i(-2)", "note": "The Al is on or near a site of its own, 1.7 Å from the nearest part of the defect, and has 1 H at 1.72 Å and 6 O at 1.90 to 2.05 Å.", "r²SCAN": -0.66, "HSE06": -0.6, "PBEsol": -0.7}, {"member": "Hf_Al–H_i(-2)", "note": "The Al is on or near a site of its own, 2.1 Å from the nearest part of the defect, and has 3 O at 1.79 to 1.84 Å.", "r²SCAN": -2.64, "HSE06": -2.58, "PBEsol": -2.43}, {"member": "Hf_Al–H_i(0)", "note": "The Al is on or near a site of its own, 1.8 Å from the nearest part of the defect, and has 1 H at 1.77 Å and 6 O at 1.88 to 2.06 Å.", "r²SCAN": 0.11, "HSE06": 0.14, "PBEsol": 0.08}, {"member": "La_Al–H_i(+1)", "note": "The Al is on or near a site of its own, 2.3 Å from the nearest part of the defect, and has 6 O at 1.84 to 1.98 Å. It was chosen for its initial-state shift.", "r²SCAN": 0.57, "HSE06": 0.57, "PBEsol": 0.55}, {"member": "La_Al–H_i(-1)", "note": "The Al is on or near a site of its own, 1.7 Å from the nearest part of the defect, and has 1 H at 1.70 Å and 6 O at 1.85 to 2.20 Å.", "r²SCAN": -0.55, "HSE06": -0.5, "PBEsol": -0.56}, {"member": "Y_Al–H_i(+1)", "note": "The Al is on or near a site of its own, 2.1 Å from the nearest part of the defect, and has 6 O at 1.78 to 2.19 Å. It was chosen for its initial-state shift.", "r²SCAN": 0.59, "HSE06": 0.6, "PBEsol": 0.57}, {"member": "Y_Al–H_i(-1)", "note": "The Al is on or near a site of its own, 1.6 Å from the nearest part of the defect, and has 1 H at 1.59 Å and 6 O at 1.91 to 2.10 Å.", "r²SCAN": -0.54, "HSE06": -0.5, "PBEsol": -0.55}, {"member": "Zr_Al–H_i(0)", "note": "The Al is on or near a site of its own, 1.8 Å from the nearest part of the defect, and has 1 H at 1.79 Å and 6 O at 1.89 to 2.05 Å.", "r²SCAN": 0.11, "HSE06": 0.14, "PBEsol": 0.08}], "agreement": {"margin": 0.1, "all methods": {"on_each_member's_sign": {"agree": 8, "disagree": 0, "too_close_to_tell": 3}, "on_each_pair's_order": {"agree": 46, "disagree": 0, "too_close_to_tell": 9}}, "HSE06 against r²SCAN": {"on_each_member's_sign": {"agree": 10, "disagree": 0, "too_close_to_tell": 1}, "on_each_pair's_order": {"agree": 48, "disagree": 0, "too_close_to_tell": 7}, "mean_difference": 0.0318, "mean_absolute_difference_as_percent_of_the_mean_size": 5.2, "mean_absolute_difference_in_changes_between_members_as_percent_of_their_mean_size": 2.5}, "PBEsol against r²SCAN": {"on_each_member's_sign": {"agree": 8, "disagree": 0, "too_close_to_tell": 3}, "on_each_pair's_order": {"agree": 48, "disagree": 0, "too_close_to_tell": 7}, "mean_difference": 0.000909, "mean_absolute_difference_as_percent_of_the_mean_size": 6.0, "mean_absolute_difference_in_changes_between_members_as_percent_of_their_mean_size": 5.4}}}]}